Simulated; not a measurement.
{"material": "I-42d AgInS₂(101) on R3m InSe(0001)", "family": "junctions of semiconductors and insulators", "design": {"substrate": "InSe R3m", "film": "AgInS2", "fit": 1}, "method": "One abrupt interface between two stoichiometric slabs in vacuum, at 0 K, with the film strained to the substrate. Indices are on the axes of each space group's standard setting. Each crystal was relaxed beforehand in r²SCAN+rVV10 in VASP. The learned potential PET-MAD ranked its faces and endings, and with D3 chose the arrangement, and but for magnetic metals and some other magnets set the film's thinning and inner displacements and each slab's far face, which DFT holds as they are. r²SCAN+rVV10 in our DFT code (PAW, 480 eV, dipole correction) relaxed up to 6 Å on each side of the interface, and the same atoms of each slab alone, for up to three pairs of endings. The values are those of the pair with the highest work of separation less the cost of its two cuts, which is the potential's less what the bare slabs gain in DFT. Band edges are those of the unstrained bulk crystals in HSE06, plus any spin–orbit shift from r²SCAN in VASP, lined up by the atoms' potentials in each slab's middle, and followed to the interface along any field there.", "check_against_measurements": {"summary": "The valence offsets were compared with published measurements on 103 pairs, whatever face was measured, and the conduction offsets on 40, many of them derived from measured gaps. They were 0.91 and 0.93 eV off (root mean square). Half of the valence offsets were within 0.38 eV, but 19 missed by over 1 eV, and the worst by 3.9 eV. Sorted afterwards, those with a face that is said to be made neutral by a partly filled plane, or with a warning of a field, did no better than predicting no change, and those with a gap of over 6 eV were about 1.2 eV off. The work and the dipole are unchecked. About a fifth of the library was added after this comparison: most of its magnets, ordered alloys and semimetals, every crystal of over 24 atoms, and those with Pr, Nd or a noble gas.", "properties": {"valence offset": {"bar": "missed, with a mean error in a change of 0.92 eV, against a bar of 0.35 and 1.76 for predicting no change", "least_change_taken_as_resolved": "0.95 eV"}, "conduction offset": {"bar": "missed, with a mean error in a change of 0.70 eV, against a bar of 0.35 and 1.42 for predicting no change", "least_change_taken_as_resolved": "0.95 eV"}}}, "known_limit": "Our DFT code often warns that a k-mesh, which is shifted off Γ, lacks the crystal's symmetry. For 107 bulk crystals with that warning, the HSE06 gaps were within 0.1 eV of VASP's. Its effect on the slabs is untested.", "warnings": ["Nothing tests how far the two crystals would react in time, or whether this interface could be grown. Other faces, endings or oxygen contents can give very different values."], "caution": "Some of these results are doubtful; see the notes after them.", "substrate": {"formula": "InSe", "space_group": "R3m", "lattice_lengths_A": [4.022, 4.022, 25.297], "face": "(0001)", "cells_in_the_ending": 1, "outer_planes_before_relaxing": "Se, In at 1.3 Å", "on_the_relaxed_bare_face": "each element's outermost atom lies at a depth of 0.0 Å for Se and 1.3 Å for In", "hse06_gap_eV": 1.12, "r2scan_rvv10_gap_without_spin_orbit_coupling_eV": 0.8, "spin_orbit_coupling_included": true, "bare_ionisation_energy_eV": 5.68, "bare_electron_affinity_eV": 4.55}, "film": {"formula": "AgInS2", "space_group": "I-42d", "lattice_lengths_A": [5.877, 5.877, 11.228], "face": "(101)", "cells_in_the_ending": 1, "outer_planes_before_relaxing": "Ag, S at 0.7 Å, Ag at 1.3 Å, S at 2.0 Å", "on_the_relaxed_bare_face": "each element's outermost atom lies at a depth of 0.0 Å for S, 0.6 Å for Ag and 2.1 Å for In", "note": "The lattice lengths are the unstrained crystal's, and the bare levels the strained film's.", "hse06_gap_eV": 1.45, "r2scan_rvv10_gap_without_spin_orbit_coupling_eV": 0.78, "spin_orbit_coupling_included": true, "bare_ionisation_energy_eV": 6.26, "bare_electron_affinity_eV": 4.8}, "fit": "3 cells of AgInS₂(101) on 8 of InSe(0001), with [11-1] along [10-10], in 112.1 Å² and 216 atoms; the film is strained by +1.6% and −1.2% in the plane and +0.0% along its normal", "values": {"valence_offset_eV": -0.37, "conduction_offset_eV": -0.04, "work_of_separation_J_per_m2": 0.24, "shortest_distance_across_A": 3.18, "interface_dipole_eV": 0.21, "alignment": "between types I and II, as the two conduction edges are nearly level"}, "standard_errors": {"work_of_separation_J_per_m2": 0.01, "valence_offset_eV": 0.11, "conduction_offset_eV": 0.11, "interface_dipole_eV": 0.02, "shortest_distance_across_A": 0.07}, "definitions": {"valence_offset_eV": "The film's valence edge less the substrate's.", "conduction_offset_eV": "The film's conduction edge less the substrate's.", "work_of_separation_J_per_m2": "The energy to part the interface into two relaxed slabs, with the film still strained.", "shortest_distance_across_A": "The shortest distance between an atom of the substrate and one of the film.", "interface_dipole_eV": "How far joining raises the film's levels against the substrate's, from where a common vacuum level puts them.", "standard_errors": "Rough allowances for tied endings, a field in a slab, charge in r²SCAN's bands or a semimetal's gap on the k-mesh. They aren't statistical, and leave out the method's own error."}, "search": ["the learned potential PET-MAD, with D3's dispersion, relaxed 32 placings of 2 pairs of endings, and has a work of separation of 0.24 J/m² for this one", "InSe ends, before relaxing and in one cell of its face, in Se, In at 1.3 Å", "AgInS₂ ends, before relaxing and in one cell of its face, in Ag, S at 0.7 Å, Ag at 1.3 Å, S at 2.0 Å"], "other_endings": ["in the same DFT with AgInS₂ ending in S, In at 0.6 Å, S at 1.2 Å, In at 1.9 Å, which ranks 0.01 J/m² behind: valence offset −0.60 eV, conduction offset −0.27 eV, dipole +0.17 eV and work of separation 0.21 J/m², with a bare ionisation energy of 6.44 eV for AgInS₂ and S–Se nearest across (its joined cell's furthest atom, of In, moved 0.79 Å; less sure, for a field in a slab)", "another pair of endings ties with the first, in this ranking or in the potential's alone, so its values could have come first"], "bonding": "shortest distance across 3.18 Å (Ag–Se, the film's atom first); contacts within 1.17 times their covalent radii and 0.7 Å of both atoms' shortest: none", "structure": {"cell_A": [[0.0, 6.966, 0.0], [-16.088, 0.0, 0.0], [0.0, 0.0, 64.0]], "symbols": "Se In In Se Se In In Se Se In In Se Se In In Se Se In In Se Se In In Se Se In In Se Se In In Se Se In In Se Se In In Se Se In In Se Se In In Se Se In In Se Se In In Se Se In In Se Se In In Se Se In In Se Se In In Se Se In In Se Se In In Se Se In In Se Se In In Se Se In In Se Se In In Se S In S In S Ag S Ag S In S In S Ag S Ag S In S In S Ag S Ag S In S In S Ag S Ag S In S In S Ag S Ag S In S In S Ag S Ag S In S In S Ag S Ag S In S In S Ag S Ag S In S In S Ag S Ag S In S In S Ag S Ag S In S In S Ag S Ag S In S In S Ag S Ag S In S In S Ag S Ag S In S In S Ag S Ag S In S In S Ag S Ag", "substrate_atoms": 96, "positions_from_the_learned_potential_A": [[-10.05, 3.49, 7.22], [-12.06, 2.33, 8.49], [-12.07, 2.32, 11.29], [-8.04, 0.0, 12.56], [-12.07, 2.32, 15.66], [-10.06, 1.16, 16.93], [-10.06, 1.16, 19.72], [-12.07, 2.32, 20.99], [-10.06, 1.16, 24.1], [-12.07, 6.96, 25.4], [-14.05, 3.48, 28.11], [-10.03, 1.18, 29.45], [-12.06, 0.01, 7.22], [-14.07, 5.81, 8.49], [-14.08, 5.81, 11.29], [-10.06, 3.48, 12.56], [-14.08, 5.81, 15.66], [-12.07, 4.64, 16.93], [-12.07, 4.64, 19.72], [-14.08, 5.81, 20.99], [-12.07, 4.64, 24.1], [-14.07, 3.48, 25.34], [-0.03, 0.0, 28.11], [-12.06, 4.61, 29.48], [-6.03, 3.49, 7.22], [-8.04, 2.33, 8.49], [-8.04, 2.32, 11.29], [-4.02, 0.0, 12.56], [-8.04, 2.32, 15.66], [-6.03, 1.16, 16.93], [-6.03, 1.16, 19.72], [-8.04, 2.32, 20.99], [-6.03, 1.16, 24.1], [-8.04, 6.97, 25.35], [-10.07, 3.49, 28.15], [-6.01, 1.13, 29.4], [-8.04, 0.01, 7.22], [-10.05, 5.81, 8.49], [-10.06, 5.81, 11.29], [-6.03, 3.48, 12.56], [-10.06, 5.81, 15.66], [-8.04, 4.64, 16.93], [-8.04, 4.64, 19.72], [-10.06, 5.81, 20.99], [-8.04, 4.64, 24.1], [-10.06, 3.49, 25.36], [-12.07, 6.96, 28.22], [-8.07, 4.68, 29.41], [-2.01, 3.49, 7.22], [-4.02, 2.33, 8.49], [-4.02, 2.32, 11.29], [-0.0, 0.0, 12.56], [-4.02, 2.32, 15.66], [-2.01, 1.16, 16.93], [-2.01, 1.16, 19.72], [-4.02, 2.32, 20.99], [-2.01, 1.16, 24.1], [-4.01, 6.96, 25.37], [-6.06, 3.47, 28.15], [-2.01, 1.14, 29.49], [-4.02, 0.01, 7.22], [-6.03, 5.81, 8.49], [-6.03, 5.81, 11.29], [-2.01, 3.48, 12.56], [-6.03, 5.81, 15.66], [-4.02, 4.64, 16.93], [-4.02, 4.64, 19.72], [-6.03, 5.81, 20.99], [-4.02, 4.64, 24.1], [-6.04, 3.48, 25.36], [-8.04, 0.01, 28.13], [-4.09, 4.62, 29.47], [-14.07, 3.49, 7.22], [-16.08, 2.33, 8.49], [-0.0, 2.32, 11.29], [-12.07, 0.0, 12.56], [-0.0, 2.32, 15.66], [-14.08, 1.16, 16.93], [-14.08, 1.16, 19.72], [0.0, 2.32, 20.99], [-14.08, 1.16, 24.1], [-0.01, 0.0, 25.34], [-2.04, 3.47, 28.2], [-14.14, 1.18, 29.37], [-16.08, 0.01, 7.22], [-2.01, 5.81, 8.49], [-2.01, 5.81, 11.29], [-14.08, 3.48, 12.56], [-2.01, 5.81, 15.66], [-16.09, 4.64, 16.93], [0.0, 4.64, 19.72], [-2.01, 5.81, 20.99], [-0.0, 4.64, 24.1], [-2.02, 3.48, 25.38], [-4.01, 6.93, 28.16], [-16.05, 4.64, 29.35], [-7.89, 5.73, 56.78], [-2.4, 3.13, 55.58], [-4.3, 4.59, 55.85], [-3.76, 6.85, 55.06], [-5.76, 1.21, 54.27], [-5.35, 3.72, 53.72], [-7.63, 4.6, 53.05], [-7.03, 0.02, 52.4], [-3.82, 3.53, 51.69], [-3.28, 5.86, 51.07], [-5.36, 0.07, 50.42], [-4.93, 2.41, 49.78], [-1.68, 5.88, 49.18], [-6.58, 5.96, 48.45], [-3.4, 2.46, 47.83], [-2.81, 4.85, 47.14], [-4.97, 6.02, 46.48], [-4.43, 1.39, 45.86], [-1.15, 4.89, 45.22], [-6.08, 4.91, 44.57], [-8.19, 6.06, 43.98], [-2.37, 3.81, 43.25], [-4.55, 4.96, 42.63], [-3.97, 0.38, 41.93], [-0.76, 3.88, 41.27], [-5.58, 3.89, 40.66], [-7.67, 5.06, 40.01], [-7.23, 0.44, 39.37], [-3.98, 3.91, 38.77], [-3.53, 6.31, 38.04], [-5.7, 0.49, 37.42], [-5.15, 2.87, 36.74], [-1.93, 6.4, 36.07], [-6.71, 6.38, 35.45], [-3.42, 2.94, 34.89], [-2.98, 5.27, 34.12], [-5.1, 6.5, 33.55], [-15.87, 4.57, 33.27], [-1.82, 5.03, 32.02], [-6.06, 4.71, 32.28], [-13.25, 3.41, 56.78], [-7.76, 0.81, 55.58], [-9.67, 2.27, 55.85], [-9.12, 4.52, 55.06], [-11.12, 5.85, 54.27], [-10.71, 1.4, 53.72], [-12.99, 2.28, 53.05], [-12.39, 4.66, 52.4], [-9.18, 1.2, 51.69], [-8.64, 3.54, 51.07], [-10.72, 4.71, 50.42], [-10.29, 0.09, 49.78], [-7.04, 3.56, 49.18], [-11.95, 3.64, 48.45], [-8.76, 0.14, 47.83], [-8.18, 2.53, 47.14], [-10.33, 3.7, 46.48], [-9.79, 6.03, 45.86], [-6.51, 2.56, 45.22], [-11.44, 2.58, 44.57], [-13.55, 3.73, 43.98], [-7.74, 1.49, 43.25], [-9.91, 2.64, 42.63], [-9.33, 5.02, 41.93], [-6.12, 1.55, 41.27], [-10.95, 1.56, 40.66], [-13.03, 2.74, 40.01], [-12.6, 5.08, 39.37], [-9.35, 1.59, 38.77], [-8.89, 3.99, 38.04], [-11.07, 5.13, 37.42], [-10.65, 0.59, 36.8], [-7.27, 4.08, 36.09], [-12.08, 4.09, 35.42], [-8.8, 0.67, 35.01], [-8.32, 2.96, 34.14], [-10.41, 4.25, 33.58], [-5.12, 2.13, 33.32], [-7.16, 2.6, 32.05], [-11.4, 2.49, 32.28], [-2.53, 1.08, 56.78], [-13.12, 5.45, 55.58], [-15.03, 6.91, 55.85], [-14.48, 2.2, 55.06], [-0.39, 3.53, 54.27], [-16.08, 6.04, 53.72], [-2.27, 6.92, 53.05], [-1.67, 2.34, 52.4], [-14.54, 5.85, 51.69], [-14.0, 1.21, 51.07], [-16.09, 2.39, 50.42], [-15.65, 4.73, 49.78], [-12.4, 1.24, 49.18], [-1.22, 1.31, 48.45], [-14.12, 4.78, 47.83], [-13.54, 0.21, 47.14], [-15.7, 1.38, 46.48], [-15.16, 3.71, 45.86], [-11.88, 0.24, 45.22], [-0.72, 0.26, 44.57], [-2.83, 1.41, 43.98], [-13.1, 6.13, 43.25], [-15.28, 0.32, 42.63], [-14.69, 2.7, 41.93], [-11.49, 6.2, 41.27], [-0.22, 6.21, 40.66], [-2.3, 0.42, 40.01], [-1.87, 2.76, 39.37], [-14.71, 6.23, 38.77], [-14.25, 1.66, 38.04], [-0.34, 2.81, 37.42], [-15.89, 5.2, 36.74], [-12.7, 1.79, 36.03], [-1.32, 1.74, 35.43], [-14.18, 5.31, 34.87], [-13.69, 0.65, 34.05], [-15.81, 1.93, 33.52], [-10.44, 6.87, 33.41], [-12.39, 0.34, 32.04], [-0.88, 0.24, 32.27]], "relaxed_positions_A": [[-10.05, 3.49, 7.22], [-12.06, 2.33, 8.49], [-12.07, 2.32, 11.29], [-8.04, 0.0, 12.56], [-12.07, 2.32, 15.66], [-10.06, 1.16, 16.93], [-10.06, 1.16, 19.72], [-12.07, 2.32, 20.99], [-10.06, 1.16, 24.1], [-12.06, 6.96, 25.39], [-14.05, 3.49, 28.1], [-10.03, 1.18, 29.44], [-12.06, 0.01, 7.22], [-14.07, 5.81, 8.49], [-14.08, 5.81, 11.29], [-10.06, 3.48, 12.56], [-14.08, 5.81, 15.66], [-12.07, 4.64, 16.93], [-12.07, 4.64, 19.72], [-14.08, 5.81, 20.99], [-12.07, 4.64, 24.1], [-14.07, 3.49, 25.34], [-0.03, 0.01, 28.11], [-12.07, 4.61, 29.46], [-6.03, 3.49, 7.22], [-8.04, 2.33, 8.49], [-8.04, 2.32, 11.29], [-4.02, 0.0, 12.56], [-8.04, 2.32, 15.66], [-6.03, 1.16, 16.93], [-6.03, 1.16, 19.72], [-8.04, 2.32, 20.99], [-6.03, 1.16, 24.1], [-8.05, 6.97, 25.35], [-10.06, 3.5, 28.15], [-6.01, 1.13, 29.38], [-8.04, 0.01, 7.22], [-10.05, 5.81, 8.49], [-10.06, 5.81, 11.29], [-6.03, 3.48, 12.56], [-10.06, 5.81, 15.66], [-8.04, 4.64, 16.93], [-8.04, 4.64, 19.72], [-10.06, 5.81, 20.99], [-8.04, 4.64, 24.1], [-10.06, 3.48, 25.36], [-12.07, 6.96, 28.21], [-8.06, 4.68, 29.4], [-2.01, 3.49, 7.22], [-4.02, 2.33, 8.49], [-4.02, 2.32, 11.29], [0.0, 0.0, 12.56], [-4.02, 2.32, 15.66], [-2.01, 1.16, 16.93], [-2.01, 1.16, 19.72], [-4.02, 2.32, 20.99], [-2.01, 1.16, 24.1], [-4.01, 6.96, 25.36], [-6.06, 3.47, 28.15], [-2.01, 1.14, 29.47], [-4.02, 0.01, 7.22], [-6.03, 5.81, 8.49], [-6.03, 5.81, 11.29], [-2.01, 3.48, 12.56], [-6.03, 5.81, 15.66], [-4.02, 4.64, 16.93], [-4.02, 4.64, 19.72], [-6.03, 5.81, 20.99], [-4.02, 4.64, 24.1], [-6.04, 3.48, 25.36], [-8.04, 0.01, 28.12], [-4.07, 4.62, 29.45], [-14.07, 3.49, 7.22], [-16.08, 2.33, 8.49], [0.0, 2.32, 11.29], [-12.07, 0.0, 12.56], [0.0, 2.32, 15.66], [-14.08, 1.16, 16.93], [-14.08, 1.16, 19.72], [0.0, 2.32, 20.99], [-14.08, 1.16, 24.1], [-0.01, 0.0, 25.34], [-2.03, 3.47, 28.19], [-14.14, 1.18, 29.37], [-16.08, 0.01, 7.22], [-2.01, 5.81, 8.49], [-2.01, 5.81, 11.29], [-14.08, 3.48, 12.56], [-2.01, 5.81, 15.66], [-16.09, 4.64, 16.93], [0.0, 4.64, 19.72], [-2.01, 5.81, 20.99], [0.0, 4.64, 24.1], [-2.02, 3.48, 25.38], [-4.0, 6.93, 28.15], [-16.04, 4.64, 29.35], [-7.9, 5.74, 56.79], [-2.41, 3.15, 55.59], [-4.31, 4.61, 55.87], [-3.77, 6.86, 55.08], [-5.77, 1.22, 54.28], [-5.36, 3.74, 53.73], [-7.64, 4.61, 53.06], [-7.04, 0.03, 52.41], [-3.83, 3.54, 51.7], [-3.29, 5.87, 51.08], [-5.37, 0.08, 50.44], [-4.94, 2.43, 49.79], [-1.69, 5.9, 49.2], [-6.6, 5.97, 48.47], [-3.41, 2.48, 47.85], [-2.82, 4.87, 47.15], [-4.98, 6.04, 46.49], [-4.44, 1.41, 45.88], [-1.16, 4.9, 45.23], [-6.09, 4.92, 44.59], [-8.2, 6.07, 43.99], [-2.39, 3.83, 43.26], [-4.56, 4.98, 42.64], [-3.98, 0.4, 41.95], [-0.77, 3.89, 41.29], [-5.6, 3.9, 40.67], [-7.68, 5.08, 40.03], [-7.24, 0.45, 39.38], [-3.99, 3.92, 38.79], [-3.54, 6.32, 38.05], [-5.71, 0.51, 37.44], [-5.15, 2.89, 36.76], [-1.94, 6.4, 36.07], [-6.72, 6.38, 35.47], [-3.43, 2.94, 34.89], [-3.0, 5.28, 34.13], [-5.12, 6.51, 33.57], [-15.84, 4.57, 33.25], [-1.81, 5.04, 32.03], [-6.06, 4.71, 32.3], [-13.27, 3.42, 56.79], [-7.77, 0.82, 55.59], [-9.68, 2.28, 55.87], [-9.13, 4.54, 55.08], [-11.13, 5.87, 54.28], [-10.73, 1.42, 53.73], [-13.0, 2.29, 53.06], [-12.41, 4.68, 52.41], [-9.19, 1.22, 51.7], [-8.65, 3.55, 51.08], [-10.73, 4.73, 50.44], [-10.3, 0.1, 49.79], [-7.05, 3.57, 49.2], [-11.96, 3.65, 48.47], [-8.77, 0.16, 47.85], [-8.19, 2.54, 47.15], [-10.34, 3.72, 46.49], [-9.81, 6.05, 45.88], [-6.52, 2.58, 45.23], [-11.45, 2.6, 44.59], [-13.57, 3.75, 43.99], [-7.75, 1.5, 43.26], [-9.92, 2.65, 42.64], [-9.34, 5.04, 41.95], [-6.14, 1.57, 41.29], [-10.96, 1.58, 40.67], [-13.04, 2.75, 40.03], [-12.61, 5.1, 39.38], [-9.36, 1.6, 38.79], [-8.9, 4.0, 38.05], [-11.08, 5.15, 37.44], [-10.62, 0.6, 36.8], [-7.29, 4.07, 36.1], [-12.09, 4.09, 35.44], [-8.81, 0.66, 35.0], [-8.34, 2.96, 34.15], [-10.43, 4.24, 33.59], [-5.09, 2.14, 33.29], [-7.15, 2.61, 32.07], [-11.39, 2.46, 32.31], [-2.54, 1.1, 56.79], [-13.13, 5.47, 55.59], [-15.04, 6.93, 55.87], [-14.49, 2.22, 55.08], [-0.4, 3.55, 54.28], [-16.09, 6.06, 53.73], [-2.28, 6.94, 53.06], [-1.68, 2.36, 52.41], [-14.55, 5.86, 51.7], [-14.01, 1.23, 51.08], [-16.1, 2.41, 50.44], [-15.66, 4.75, 49.79], [-12.41, 1.25, 49.2], [-1.23, 1.33, 48.47], [-14.13, 4.8, 47.85], [-13.55, 0.22, 47.15], [-15.71, 1.39, 46.49], [-15.17, 3.73, 45.88], [-11.89, 0.26, 45.23], [-0.73, 0.28, 44.59], [-2.84, 1.43, 43.99], [-13.11, 6.15, 43.26], [-15.29, 0.33, 42.64], [-14.7, 2.72, 41.95], [-11.5, 6.21, 41.29], [-0.23, 6.22, 40.67], [-2.32, 0.43, 40.03], [-1.88, 2.78, 39.38], [-14.72, 6.25, 38.79], [-14.26, 1.68, 38.05], [-0.35, 2.83, 37.44], [-15.89, 5.22, 36.76], [-12.71, 1.78, 36.05], [-1.33, 1.74, 35.45], [-14.18, 5.3, 34.88], [-13.71, 0.65, 34.06], [-15.81, 1.94, 33.55], [-10.4, 6.86, 33.36], [-12.4, 0.33, 32.05], [-0.82, 0.22, 32.28]], "largest_force_eV_per_A": 0.021}, "notes_on_the_results": {"warnings": ["The slab of AgInS₂ carries a field, by which its levels are put 0.12 eV lower at the interface than in its middle. The values are less sure for that."]}, "run_times": ["structure search with the learned potential PET-MAD and D3 (216 atoms): 344 s on 16 vCPUs (AMD EPYC).", "r²SCAN+rVV10 potentials and edges of a bulk crystal in our DFT code, 2 runs (4 to 8 atoms): 7 to 8 s each on 16 vCPUs (AMD EPYC, Intel Xeon).", "HSE06 band edges of a bulk crystal in our DFT code, 2 runs (4 to 8 atoms): 13 to 20 s each on 16 vCPUs (AMD EPYC).", "r²SCAN+rVV10 relaxation of a slab in our DFT code, 5 runs (96 to 216 atoms): 56 to 1,010 s each on 16 vCPUs (AMD EPYC, Intel Xeon).", "r²SCAN+rVV10 single point of a slab in our DFT code, 2 runs (216 atoms): 276 to 335 s each on 60 vCPUs (AMD EPYC).", "r²SCAN+rVV10 single point of a slab in our DFT code, 3 runs (96 to 120 atoms): 104 to 139 s each on 16 vCPUs (AMD EPYC)."]}